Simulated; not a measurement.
{"material": "Fm-3m CaO(100) on R3c LiTaO₃(11-20)", "family": "junctions of semiconductors and insulators", "design": {"substrate": "LiTaO3", "film": "CaO", "fit": 1}, "method": "One abrupt interface between two stoichiometric slabs in vacuum, at 0 K, with the film strained to the substrate. Indices are on the axes of each space group's standard setting. Each crystal was relaxed beforehand in r²SCAN+rVV10 in VASP. The learned potential PET-MAD ranked its faces and endings, and with D3 chose the arrangement, and but for magnetic metals and some other magnets set the film's thinning and inner displacements and each slab's far face, which DFT holds as they are. r²SCAN+rVV10 in our DFT code (PAW, 480 eV, dipole correction) relaxed up to 6 Å on each side of the interface, and the same atoms of each slab alone, for up to three pairs of endings. The values are those of the pair with the highest work of separation less the cost of its two cuts, which is the potential's less what the bare slabs gain in DFT. Band edges are those of the unstrained bulk crystals in HSE06, plus any spin–orbit shift from r²SCAN in VASP, lined up by the atoms' potentials in each slab's middle, and followed to the interface along any field there.", "check_against_measurements": {"summary": "The valence offsets were compared with published measurements on 103 pairs, whatever face was measured, and the conduction offsets on 40, many of them derived from measured gaps. They were 0.91 and 0.93 eV off (root mean square). Half of the valence offsets were within 0.38 eV, but 19 missed by over 1 eV, and the worst by 3.9 eV. Sorted afterwards, those with a face that is said to be made neutral by a partly filled plane, or with a warning of a field, did no better than predicting no change, and those with a gap of over 6 eV were about 1.2 eV off. The work and the dipole are unchecked. About a fifth of the library was added after this comparison: most of its magnets, ordered alloys and semimetals, every crystal of over 24 atoms, and those with Pr, Nd or a noble gas.", "properties": {"valence offset": {"bar": "missed, with a mean error in a change of 0.92 eV, against a bar of 0.35 and 1.76 for predicting no change", "least_change_taken_as_resolved": "0.95 eV"}, "conduction offset": {"bar": "missed, with a mean error in a change of 0.70 eV, against a bar of 0.35 and 1.42 for predicting no change", "least_change_taken_as_resolved": "0.95 eV"}}}, "known_limit": "Our DFT code often warns that a k-mesh, which is shifted off Γ, lacks the crystal's symmetry. For 107 bulk crystals with that warning, the HSE06 gaps were within 0.1 eV of VASP's. Its effect on the slabs is untested.", "warnings": ["Nothing tests how far the two crystals would react in time, or whether this interface could be grown. Other faces, endings or oxygen contents can give very different values."], "caution": "Some of these results are doubtful; see the notes after them.", "substrate": {"formula": "LiTaO3", "space_group": "R3c", "lattice_lengths_A": [5.113, 5.113, 13.757], "face": "(11-20)", "cells_in_the_ending": 1, "outer_planes_before_relaxing": "O₂, O at 0.3 Å, Li₂Ta₂ at 1.0 Å, O₂ at 1.8 Å", "on_the_relaxed_bare_face": "each element's outermost atom lies at a depth of 0.0 Å for O, 0.7 Å for Li and 0.9 Å for Ta", "hse06_gap_eV": 5.24, "r2scan_rvv10_gap_without_spin_orbit_coupling_eV": 4.32, "spin_orbit_coupling_included": true, "bare_ionisation_energy_eV": 8.36, "bare_electron_affinity_eV": 3.12}, "film": {"formula": "CaO", "space_group": "Fm-3m", "lattice_lengths_A": [4.793, 4.793, 4.793], "face": "(100)", "cells_in_the_ending": 1, "outer_planes_before_relaxing": "CaO, CaO at 2.4 Å", "on_the_relaxed_bare_face": "each element's outermost atom lies at a depth of 0.0 Å for Ca and 0.0 Å for O", "note": "The lattice lengths are the unstrained crystal's, and the bare levels the strained film's.", "hse06_gap_eV": 5.31, "r2scan_rvv10_gap_without_spin_orbit_coupling_eV": 4.16, "spin_orbit_coupling_included": false, "bare_ionisation_energy_eV": 5.22, "bare_electron_affinity_eV": -0.09}, "fit": "7 cells of CaO(100) on 2 of LiTaO₃(11-20), with [013] along [2-201], in 81.2 Å² and 272 atoms; the film is strained by +3.7% and −2.6% in the plane and +0.1% along its normal", "values": {"valence_offset_eV": 1.69, "conduction_offset_eV": 1.76, "work_of_separation_J_per_m2": 1.02, "shortest_distance_across_A": 1.85, "interface_dipole_eV": -1.45, "alignment": "staggered (type II), with the lower conduction edge in LiTaO₃ and the higher valence edge in CaO"}, "standard_errors": {}, "definitions": {"valence_offset_eV": "The film's valence edge less the substrate's.", "conduction_offset_eV": "The film's conduction edge less the substrate's.", "work_of_separation_J_per_m2": "The energy to part the interface into two relaxed slabs, with the film still strained.", "shortest_distance_across_A": "The shortest distance between an atom of the substrate and one of the film.", "interface_dipole_eV": "How far joining raises the film's levels against the substrate's, from where a common vacuum level puts them."}, "search": ["the learned potential PET-MAD, with D3's dispersion, relaxed 32 placings of 2 pairs of endings, and has a work of separation of 1.14 J/m² for this one", "LiTaO₃ ends, before relaxing and in one cell of its face, in O₂, O at 0.3 Å, Li₂Ta₂ at 1.0 Å, O₂ at 1.8 Å", "CaO ends, before relaxing and in one cell of its face, in CaO, CaO at 2.4 Å"], "other_endings": ["in the same DFT with LiTaO₃ ending in O, O at 0.7 Å, O at 1.0 Å, Li₂Ta₂ at 1.6 Å (the cut goes through a plane of O₃, and leaves it partly filled, with O), which ranks 0.16 J/m² behind: valence offset +2.11 eV, conduction offset +2.18 eV, dipole −1.73 eV and work of separation 0.85 J/m², with a bare ionisation energy of 9.06 eV for LiTaO₃ and O–Ta nearest across (its joined cell's furthest atom, of O, moved 1.33 Å; less sure, for a rearranged joined cell)"], "bonding": "shortest distance across 1.85 Å (O–Ta, the film's atom first); contacts within 1.17 times their covalent radii and 0.7 Å of both atoms' shortest: O–Ta 1.2 per nm² at 1.85 Å, O–Li 2.5 per nm² at 1.97–2.03 Å, Ca–O 8.6 per nm² at 2.31–2.79 Å, Ca–Li 1.2 per nm² at 3.03 Å", "structure": {"cell_A": [[0.66, 7.446, 0.0], [-10.907, 0.0, 0.0], [0.0, 0.0, 53.76]], "symbols": "O O O Li Li Ta Ta O O O O O O Li Li Ta Ta O O O O O O Li Li Ta Ta O O O O O O Li Li Ta Ta O O O O O O Li Li Ta Ta O O O O O O Li Li Ta Ta O O O O O O Li Li Ta Ta O O O O O O Li Li Ta Ta O O O O O O Li Li Ta Ta O O O O O O Li Li Ta Ta O O O O O O Li Li Ta Ta O O O O O O Li Li Ta Ta O O O O O O Li Li Ta Ta O O O O O O Li Li Ta Ta O O O O O O Li Li Ta Ta O O O O O O Li Li Ta Ta O O O Ca O Ca O Ca O Ca O Ca O Ca O Ca O Ca O Ca O Ca O Ca O Ca O Ca O Ca O Ca O Ca O Ca O Ca O Ca O Ca O Ca O Ca O Ca O Ca O Ca O Ca O Ca O Ca O Ca O Ca O Ca O Ca O Ca O Ca O Ca O Ca O Ca O Ca O Ca O Ca O Ca O Ca O Ca O Ca O Ca O Ca O Ca O Ca O Ca O Ca O Ca O Ca O Ca O Ca O Ca O Ca O", "substrate_atoms": 160, "positions_from_the_learned_potential_A": [[-3.99, 1.0, 7.45], [-1.77, 5.32, 7.55], [0.12, 3.39, 7.68], [-2.83, 3.69, 8.15], [-2.16, 7.17, 8.14], [-0.21, 5.17, 8.46], [0.04, 1.57, 8.36], [-0.01, 7.13, 8.51], [-1.95, 2.04, 9.21], [-3.79, 4.83, 9.39], [-0.98, 4.71, 10.09], [-4.7, 1.89, 10.05], [-2.55, 7.15, 10.26], [-5.28, 0.11, 11.07], [-5.02, 3.65, 11.0], [-2.8, 1.63, 10.84], [-2.69, 5.36, 10.92], [-2.95, 3.41, 11.55], [-4.39, 5.75, 11.86], [-1.36, 1.02, 11.9], [-4.13, 1.06, 12.48], [-1.67, 5.69, 12.57], [-0.22, 3.43, 12.84], [-2.36, 3.74, 13.49], [-2.69, 0.02, 13.49], [0.13, 5.35, 13.49], [-0.2, 1.63, 13.49], [0.12, 7.15, 14.14], [-2.01, 1.98, 14.4], [-3.79, 4.75, 14.49], [-1.07, 4.75, 15.05], [-4.74, 1.98, 15.14], [-2.61, 7.15, 15.39], [-5.42, 0.02, 16.05], [-5.09, 3.74, 16.05], [-2.92, 1.63, 16.05], [-2.59, 5.35, 16.05], [-2.94, 3.43, 16.7], [-4.41, 5.71, 16.96], [-1.4, 1.03, 17.04], [-4.12, 1.03, 17.61], [-1.68, 5.71, 17.69], [-0.22, 3.43, 17.95], [-2.36, 3.74, 18.6], [-2.69, 0.02, 18.6], [0.13, 5.35, 18.6], [-0.2, 1.63, 18.6], [0.12, 7.15, 19.26], [-2.01, 1.98, 19.51], [-3.79, 4.75, 19.6], [-1.07, 4.75, 20.17], [-4.74, 1.98, 20.25], [-2.61, 7.15, 20.51], [-5.42, 0.02, 21.16], [-5.09, 3.74, 21.16], [-2.92, 1.63, 21.16], [-2.59, 5.35, 21.16], [-2.94, 3.43, 21.81], [-4.4, 5.68, 22.13], [-1.38, 1.05, 22.15], [-4.09, 1.03, 22.75], [-1.69, 5.64, 22.83], [-0.16, 3.44, 23.09], [-2.32, 3.78, 23.58], [-1.96, 7.41, 23.59], [0.17, 5.36, 23.76], [-0.13, 1.63, 23.69], [0.09, 7.19, 24.33], [-1.98, 2.1, 24.5], [-3.84, 4.68, 24.7], [-0.98, 4.81, 25.4], [-4.74, 1.95, 25.45], [-2.53, 7.16, 25.46], [-5.46, 6.81, 27.77], [-5.12, 3.69, 26.13], [-2.8, 1.63, 26.07], [-2.74, 5.36, 26.04], [-2.87, 3.36, 26.89], [-3.8, 5.83, 27.47], [-1.52, 0.97, 27.21], [-9.45, 1.0, 7.45], [-7.22, 5.32, 7.55], [-5.33, 3.39, 7.68], [-8.28, 3.69, 8.15], [-7.62, 7.17, 8.14], [-5.66, 5.17, 8.46], [-5.41, 1.57, 8.36], [-5.47, 7.13, 8.51], [-7.4, 2.04, 9.21], [-9.25, 4.83, 9.39], [-6.44, 4.71, 10.09], [-10.16, 1.89, 10.05], [-8.0, 7.15, 10.26], [-10.73, 0.11, 11.07], [-10.47, 3.65, 11.0], [-8.25, 1.63, 10.84], [-8.14, 5.36, 10.92], [-8.4, 3.41, 11.55], [-9.84, 5.75, 11.86], [-6.81, 1.02, 11.9], [-9.58, 1.06, 12.48], [-7.13, 5.69, 12.57], [-5.67, 3.43, 12.84], [-7.82, 3.74, 13.49], [-8.15, 0.02, 13.49], [-5.32, 5.35, 13.49], [-5.65, 1.63, 13.49], [-5.34, 7.15, 14.14], [-7.46, 1.98, 14.4], [-9.25, 4.75, 14.49], [-6.52, 4.75, 15.05], [-10.19, 1.98, 15.14], [-8.07, 7.15, 15.39], [-10.87, 0.02, 16.05], [-10.54, 3.74, 16.05], [-8.38, 1.63, 16.05], [-8.05, 5.35, 16.05], [-8.4, 3.43, 16.7], [-9.86, 5.71, 16.96], [-6.85, 1.03, 17.04], [-9.58, 1.03, 17.61], [-7.13, 5.71, 17.69], [-5.67, 3.43, 17.95], [-7.82, 3.74, 18.6], [-8.15, 0.02, 18.6], [-5.32, 5.35, 18.6], [-5.65, 1.63, 18.6], [-5.34, 7.15, 19.26], [-7.46, 1.98, 19.51], [-9.25, 4.75, 19.6], [-6.52, 4.75, 20.17], [-10.19, 1.98, 20.25], [-8.07, 7.15, 20.51], [-10.87, 0.02, 21.16], [-10.54, 3.74, 21.16], [-8.38, 1.63, 21.16], [-8.05, 5.35, 21.16], [-8.4, 3.43, 21.81], [-9.85, 5.72, 22.09], [-6.85, 1.07, 22.17], [-9.53, 1.01, 22.75], [-7.19, 5.71, 22.84], [-5.66, 3.42, 23.11], [-7.84, 3.82, 23.76], [-7.5, 7.43, 23.77], [-5.47, 5.38, 23.75], [-5.59, 1.61, 23.74], [-5.41, 7.18, 24.31], [-7.42, 2.1, 24.64], [-9.25, 4.8, 24.76], [-6.52, 4.83, 25.36], [-10.26, 1.94, 25.42], [-8.11, 7.25, 25.72], [-0.07, 0.04, 26.2], [-10.46, 3.78, 26.14], [-8.31, 1.69, 26.19], [-8.2, 5.45, 26.53], [-8.68, 3.44, 27.01], [-9.81, 5.95, 27.32], [-7.09, 1.09, 27.41], [-3.97, 3.7, 46.31], [-3.01, 5.83, 46.28], [-3.0, 5.83, 43.95], [-3.98, 3.71, 43.94], [-3.97, 3.71, 41.56], [-3.01, 5.83, 41.56], [-3.01, 5.83, 39.16], [-3.97, 3.71, 39.16], [-3.97, 3.71, 36.77], [-3.01, 5.83, 36.77], [-3.01, 5.83, 34.37], [-3.97, 3.71, 34.37], [-3.88, 3.66, 32.02], [-3.01, 5.83, 32.02], [-3.05, 5.84, 29.63], [-3.98, 3.65, 29.77], [-7.18, 2.64, 46.31], [-6.22, 4.77, 46.28], [-6.21, 4.77, 43.95], [-7.19, 2.64, 43.94], [-7.19, 2.64, 41.56], [-6.22, 4.77, 41.56], [-6.22, 4.77, 39.16], [-7.19, 2.64, 39.16], [-7.19, 2.64, 36.77], [-6.22, 4.77, 36.77], [-6.22, 4.77, 34.37], [-7.19, 2.64, 34.37], [-7.22, 2.66, 32.0], [-6.3, 4.81, 32.01], [-6.0, 4.65, 29.66], [-7.21, 2.72, 29.79], [-10.39, 1.58, 46.31], [-9.43, 3.7, 46.28], [-9.42, 3.7, 43.95], [-10.4, 1.58, 43.94], [-10.4, 1.58, 41.56], [-9.43, 3.71, 41.56], [-9.43, 3.71, 39.16], [-10.4, 1.58, 39.16], [-10.4, 1.58, 36.77], [-9.43, 3.71, 36.77], [-9.43, 3.71, 34.37], [-10.4, 1.58, 34.37], [-10.43, 1.56, 31.86], [-9.43, 3.75, 31.89], [-9.46, 3.54, 29.37], [-10.26, 1.46, 29.52], [-2.7, 0.51, 46.31], [-1.73, 2.64, 46.28], [-1.73, 2.64, 43.95], [-2.7, 0.52, 43.94], [-2.7, 0.51, 41.56], [-1.73, 2.64, 41.56], [-1.73, 2.64, 39.16], [-2.7, 0.51, 39.16], [-2.7, 0.51, 36.77], [-1.73, 2.64, 36.77], [-1.73, 2.64, 34.37], [-2.7, 0.51, 34.37], [-2.66, 0.51, 31.97], [-1.71, 2.63, 31.99], [-1.89, 2.7, 29.28], [-2.82, 0.56, 29.71], [-5.25, 6.89, 46.31], [-4.94, 1.58, 46.28], [-4.94, 1.58, 43.95], [-5.25, 6.9, 43.94], [-5.25, 6.9, 41.56], [-4.94, 1.58, 41.56], [-4.94, 1.58, 39.16], [-5.25, 6.9, 39.16], [-5.25, 6.9, 36.77], [-4.94, 1.58, 36.77], [-4.94, 1.58, 34.37], [-5.25, 6.9, 34.37], [-5.24, 6.89, 32.01], [-4.96, 1.59, 32.04], [-4.96, 1.57, 29.69], [-5.26, 6.92, 29.75], [-8.46, 5.83, 46.31], [-8.15, 0.51, 46.28], [-8.15, 0.51, 43.95], [-8.46, 5.83, 43.94], [-8.46, 5.83, 41.56], [-8.15, 0.51, 41.56], [-8.15, 0.51, 39.16], [-8.46, 5.83, 39.16], [-8.46, 5.83, 36.77], [-8.15, 0.51, 36.77], [-8.15, 0.51, 34.37], [-8.46, 5.83, 34.37], [-8.5, 5.85, 32.09], [-8.18, 0.47, 31.96], [-8.02, 0.61, 29.53], [-7.16, 5.73, 28.04], [-0.76, 4.77, 46.31], [0.2, 6.89, 46.28], [0.21, 6.9, 43.95], [-0.77, 4.77, 43.94], [-0.76, 4.77, 41.56], [0.2, 6.9, 41.56], [0.2, 6.9, 39.16], [-0.76, 4.77, 39.16], [-0.76, 4.77, 36.77], [0.2, 6.9, 36.77], [0.2, 6.9, 34.37], [-0.76, 4.77, 34.37], [-0.73, 4.76, 31.86], [0.26, 6.87, 31.99], [-0.11, 7.05, 29.08], [-0.77, 4.76, 29.55]], "relaxed_positions_A": [[-3.99, 1.0, 7.45], [-1.77, 5.32, 7.55], [0.12, 3.39, 7.68], [-2.83, 3.69, 8.15], [-2.16, 7.17, 8.14], [-0.21, 5.17, 8.46], [0.04, 1.57, 8.36], [-0.01, 7.13, 8.51], [-1.95, 2.04, 9.21], [-3.79, 4.83, 9.39], [-0.98, 4.71, 10.09], [-4.7, 1.89, 10.05], [-2.55, 7.15, 10.26], [-5.28, 0.11, 11.07], [-5.02, 3.65, 11.0], [-2.8, 1.63, 10.84], [-2.69, 5.36, 10.92], [-2.95, 3.41, 11.55], [-4.39, 5.75, 11.86], [-1.36, 1.02, 11.9], [-4.13, 1.06, 12.48], [-1.67, 5.69, 12.57], [-0.22, 3.43, 12.84], [-2.36, 3.74, 13.49], [-2.69, 0.02, 13.49], [0.13, 5.35, 13.49], [-0.2, 1.63, 13.49], [0.12, 7.15, 14.14], [-2.01, 1.98, 14.4], [-3.79, 4.75, 14.49], [-1.07, 4.75, 15.05], [-4.74, 1.98, 15.14], [-2.61, 7.15, 15.39], [-5.42, 0.02, 16.05], [-5.09, 3.74, 16.05], [-2.92, 1.63, 16.05], [-2.59, 5.35, 16.05], [-2.94, 3.43, 16.7], [-4.41, 5.71, 16.96], [-1.4, 1.03, 17.04], [-4.12, 1.03, 17.61], [-1.68, 5.71, 17.69], [-0.22, 3.43, 17.95], [-2.36, 3.74, 18.6], [-2.69, 0.02, 18.6], [0.13, 5.35, 18.6], [-0.2, 1.63, 18.6], [0.12, 7.15, 19.26], [-2.01, 1.98, 19.51], [-3.79, 4.75, 19.6], [-1.07, 4.75, 20.17], [-4.74, 1.98, 20.25], [-2.61, 7.15, 20.51], [-5.42, 0.02, 21.16], [-5.09, 3.74, 21.16], [-2.92, 1.63, 21.16], [-2.59, 5.35, 21.16], [-2.94, 3.43, 21.81], [-4.4, 5.68, 22.11], [-1.37, 1.05, 22.14], [-4.09, 1.02, 22.74], [-1.68, 5.65, 22.82], [-0.15, 3.44, 23.07], [-2.31, 3.77, 23.59], [-1.96, 7.41, 23.61], [0.17, 5.35, 23.76], [-0.13, 1.63, 23.7], [0.1, 7.19, 24.32], [-1.97, 2.08, 24.51], [-3.84, 4.7, 24.7], [-0.98, 4.8, 25.38], [-4.72, 1.95, 25.44], [-2.52, 7.15, 25.48], [-5.46, 6.81, 27.79], [-5.12, 3.69, 26.16], [-2.78, 1.61, 26.09], [-2.74, 5.34, 26.06], [-2.86, 3.36, 26.87], [-3.82, 5.81, 27.47], [-1.48, 0.97, 27.21], [-9.45, 1.0, 7.45], [-7.22, 5.32, 7.55], [-5.33, 3.39, 7.68], [-8.28, 3.69, 8.15], [-7.62, 7.17, 8.14], [-5.66, 5.17, 8.46], [-5.41, 1.57, 8.36], [-5.47, 7.13, 8.51], [-7.4, 2.04, 9.21], [-9.25, 4.83, 9.39], [-6.44, 4.71, 10.09], [-10.16, 1.89, 10.05], [-8.0, 7.15, 10.26], [-10.73, 0.11, 11.07], [-10.47, 3.65, 11.0], [-8.25, 1.63, 10.84], [-8.14, 5.36, 10.92], [-8.4, 3.41, 11.55], [-9.84, 5.75, 11.86], [-6.81, 1.02, 11.9], [-9.58, 1.06, 12.48], [-7.13, 5.69, 12.57], [-5.67, 3.43, 12.84], [-7.82, 3.74, 13.49], [-8.15, 0.02, 13.49], [-5.32, 5.35, 13.49], [-5.65, 1.63, 13.49], [-5.34, 7.15, 14.14], [-7.46, 1.98, 14.4], [-9.25, 4.75, 14.49], [-6.52, 4.75, 15.05], [-10.19, 1.98, 15.14], [-8.07, 7.15, 15.39], [-10.87, 0.02, 16.05], [-10.54, 3.74, 16.05], [-8.38, 1.63, 16.05], [-8.05, 5.35, 16.05], [-8.4, 3.43, 16.7], [-9.86, 5.71, 16.96], [-6.85, 1.03, 17.04], [-9.58, 1.03, 17.61], [-7.13, 5.71, 17.69], [-5.67, 3.43, 17.95], [-7.82, 3.74, 18.6], [-8.15, 0.02, 18.6], [-5.32, 5.35, 18.6], [-5.65, 1.63, 18.6], [-5.34, 7.15, 19.26], [-7.46, 1.98, 19.51], [-9.25, 4.75, 19.6], [-6.52, 4.75, 20.17], [-10.19, 1.98, 20.25], [-8.07, 7.15, 20.51], [-10.87, 0.02, 21.16], [-10.54, 3.74, 21.16], [-8.38, 1.63, 21.16], [-8.05, 5.35, 21.16], [-8.4, 3.43, 21.81], [-9.84, 5.71, 22.08], [-6.84, 1.09, 22.16], [-9.53, 1.01, 22.74], [-7.18, 5.71, 22.83], [-5.66, 3.42, 23.1], [-7.83, 3.81, 23.77], [-7.51, 7.44, 23.78], [-5.47, 5.38, 23.75], [-5.58, 1.61, 23.75], [-5.41, 7.18, 24.3], [-7.41, 2.09, 24.64], [-9.23, 4.8, 24.75], [-6.52, 4.83, 25.35], [-10.25, 1.95, 25.41], [-8.12, 7.26, 25.73], [-0.05, 0.03, 26.21], [-10.48, 3.78, 26.18], [-8.3, 1.69, 26.2], [-8.2, 5.45, 26.54], [-8.67, 3.44, 27.01], [-9.82, 5.93, 27.32], [-7.08, 1.09, 27.41], [-3.97, 3.71, 46.32], [-3.0, 5.84, 46.29], [-3.0, 5.84, 43.95], [-3.98, 3.71, 43.95], [-3.97, 3.71, 41.57], [-3.0, 5.84, 41.57], [-3.0, 5.84, 39.17], [-3.97, 3.71, 39.17], [-3.97, 3.71, 36.77], [-3.0, 5.84, 36.77], [-3.0, 5.84, 34.37], [-3.97, 3.71, 34.37], [-3.89, 3.67, 32.04], [-3.01, 5.83, 32.01], [-3.05, 5.85, 29.64], [-3.98, 3.66, 29.77], [-7.18, 2.64, 46.32], [-6.22, 4.77, 46.29], [-6.21, 4.77, 43.95], [-7.19, 2.65, 43.95], [-7.18, 2.65, 41.57], [-6.22, 4.77, 41.57], [-6.22, 4.77, 39.17], [-7.18, 2.65, 39.17], [-7.18, 2.65, 36.77], [-6.22, 4.77, 36.77], [-6.22, 4.77, 34.37], [-7.18, 2.65, 34.37], [-7.21, 2.67, 32.02], [-6.29, 4.82, 32.0], [-5.99, 4.65, 29.68], [-7.21, 2.73, 29.79], [-10.39, 1.58, 46.32], [-9.43, 3.71, 46.29], [-9.42, 3.71, 43.95], [-10.4, 1.58, 43.95], [-10.39, 1.58, 41.57], [-9.43, 3.71, 41.57], [-9.43, 3.71, 39.17], [-10.39, 1.58, 39.17], [-10.39, 1.58, 36.77], [-9.43, 3.71, 36.77], [-9.43, 3.71, 34.37], [-10.39, 1.58, 34.37], [-10.42, 1.56, 31.88], [-9.43, 3.75, 31.87], [-9.44, 3.55, 29.4], [-10.24, 1.47, 29.51], [-2.7, 0.52, 46.32], [-1.73, 2.64, 46.29], [-1.72, 2.65, 43.95], [-2.7, 0.52, 43.95], [-2.7, 0.52, 41.57], [-1.73, 2.65, 41.57], [-1.73, 2.65, 39.17], [-2.7, 0.52, 39.17], [-2.7, 0.52, 36.77], [-1.73, 2.65, 36.77], [-1.73, 2.65, 34.37], [-2.7, 0.52, 34.37], [-2.66, 0.52, 31.97], [-1.7, 2.64, 31.95], [-1.88, 2.72, 29.34], [-2.82, 0.56, 29.69], [-5.25, 6.9, 46.32], [-4.94, 1.58, 46.29], [-4.94, 1.58, 43.95], [-5.25, 6.9, 43.95], [-5.25, 6.9, 41.57], [-4.94, 1.58, 41.57], [-4.94, 1.58, 39.17], [-5.25, 6.9, 39.17], [-5.25, 6.9, 36.77], [-4.94, 1.58, 36.77], [-4.94, 1.58, 34.37], [-5.25, 6.9, 34.37], [-5.24, 6.9, 32.02], [-4.96, 1.59, 32.02], [-4.96, 1.57, 29.7], [-5.25, 6.93, 29.75], [-8.46, 5.84, 46.32], [-8.15, 0.52, 46.29], [-8.15, 0.52, 43.95], [-8.46, 5.84, 43.95], [-8.46, 5.84, 41.57], [-8.15, 0.52, 41.57], [-8.15, 0.52, 39.17], [-8.46, 5.84, 39.17], [-8.46, 5.84, 36.77], [-8.15, 0.52, 36.77], [-8.15, 0.52, 34.37], [-8.46, 5.84, 34.37], [-8.49, 5.85, 32.11], [-8.18, 0.48, 31.94], [-8.01, 0.63, 29.55], [-7.16, 5.73, 28.04], [-0.76, 4.77, 46.32], [0.21, 6.9, 46.29], [0.21, 6.9, 43.95], [-0.77, 4.78, 43.95], [-0.76, 4.77, 41.57], [0.21, 6.9, 41.57], [0.21, 6.9, 39.17], [-0.76, 4.77, 39.17], [-0.76, 4.77, 36.77], [0.21, 6.9, 36.77], [0.21, 6.9, 34.37], [-0.76, 4.77, 34.37], [-0.74, 4.77, 31.88], [0.25, 6.88, 31.95], [-0.1, 7.06, 29.13], [-0.78, 4.78, 29.54]], "largest_force_eV_per_A": 0.038}, "notes_on_the_results": {"warnings": ["The joined cell has rearranged, moving an atom of Li in LiTaO₃ by 1.8 Å and an atom of O in CaO by 2.0 Å, and another search could end elsewhere.", "The crystals have begun to react or mix, and the values include that. These atoms have lost at least half of their shortest bonds to their own crystal, and are bonded to the other: 1 Li of LiTaO₃ (from O to O) and 1 O of CaO (from Ca to Ta)."]}, "run_times": ["structure search with the learned potential PET-MAD and D3 (272 atoms): 928 s on 16 vCPUs (AMD EPYC).", "r²SCAN+rVV10 potentials and edges of a bulk crystal in our DFT code, 2 runs (2 to 10 atoms): 4 to 17 s each on 16 vCPUs (AMD EPYC, Intel Xeon).", "HSE06 band edges of a bulk crystal in our DFT code, 2 runs (2 to 10 atoms): 9 to 10 s each on 16 vCPUs (AMD EPYC).", "r²SCAN+rVV10 relaxation of a slab in our DFT code, 5 runs (112 to 272 atoms): 75 to 965 s each on 16 vCPUs (AMD EPYC, Intel Xeon).", "r²SCAN+rVV10 single point of a slab in our DFT code, 5 runs (112 to 272 atoms): 46 to 504 s each on 16 vCPUs (Intel Xeon)."]}